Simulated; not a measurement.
{"formula": "Sr3Ag4Sn4", "space_group": "Immm", "property": "Bader charges", "method": {"name": "r²SCAN, with Bader's analysis of the density", "program": "our DFT code", "known_error": "In our tests on over 100 crystals, our DFT code's and VASP's mean charges of an element differed by 0.01 e in the median, and by about 0.3 e at most, in perchlorates, where our DFT code's match a calculation with all the electrons."}, "notes": ["Sites are numbered by element in the order of the structure's list, and are given only where an element's atoms differ by 0.05 e or more.", "A Bader charge is not an oxidation state: in a salt it's usually smaller, and in an alloy it also counts how the atoms share the space.", "Our own script averages the atoms' charges, and gives any maximum of the density on a bond between two like atoms of a non-metal or metalloid to those atoms.", "Electrons between the atoms, as in an electride, count as an atom's unless the density has a maximum there.", "The values leave out spin–orbit coupling."], "values": {"mean_charges_e": {"Sr": 1.42, "Ag": -0.57, "Sn": -0.5}, "charges_of_unlike_sites_e": {"Ag1": -0.45, "Ag2": -0.68, "Sn1": -0.68, "Sn2": -0.32}, "mean_basin_volumes_Å3": {"Sr": 21.2, "Ag": 27.1, "Sn": 33.2}}, "structure": {"cell": {"a": 4.624, "b": 4.773, "c": 27.667}, "sites": [["Sr", "2a", 0, 0, 0], ["Sr", "4j", 0.5, 0, 0.3485], ["Ag", "4i", 0, 0, 0.2514], ["Ag", "4j", 0.5, 0, 0.097], ["Sn", "4i", 0, 0, 0.4492], ["Sn", "4j", 0.5, 0, 0.1952]], "relaxed_in": "r²SCAN", "starting_structure": "a guess, made by putting other elements into a known structure and scaling its cell"}, "ground_state": {"method": "r²SCAN", "program": "our DFT code", "energy_above_hull_meV_per_atom": 30, "magnetic_order": "none"}, "run_times": {"this_property": ["Our DFT code, r²SCAN single point with Bader charges (11 atoms, 288 k-points): 53 s on 4 vCPUs (Intel Xeon)."]}}